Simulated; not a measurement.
{"material": "I4/mmm WSi₂(101) on I-42d CuGaS₂(110)", "family": "metals on semiconductors and insulators", "design": {"substrate": "CuGaS2", "film": "WSi2", "fit": 1}, "method": "One abrupt interface between two stoichiometric slabs in vacuum, at 0 K, with the film strained to the substrate. Indices are on the axes of each space group's standard setting. Each crystal was relaxed beforehand in r²SCAN+rVV10 in VASP. The learned potential PET-MAD ranked its faces and endings, and with D3 chose the arrangement, and but for magnetic metals and some other magnets set the film's thinning and inner displacements and each slab's far face, which DFT holds as they are. r²SCAN+rVV10 in our DFT code (PAW, 480 eV, dipole correction) relaxed up to 6 Å on each side of the interface, and the same atoms of each slab alone, for up to three pairs of endings. The values are those of the pair with the highest work of separation less the cost of its two cuts, which is the potential's less what the bare slabs gain in DFT. Band edges are those of the unstrained bulk crystals in HSE06, plus any spin–orbit shift from r²SCAN in VASP, lined up by the atoms' potentials in each slab's middle, and followed to the interface along any field there.", "check_against_measurements": {"summary": "The barriers were compared with published measurements on 249 pairs, whatever face was measured and with a pair's two barriers related by its measured gap, and were 0.45 eV off for electrons and 0.53 for holes (root mean square), with the largest misses on wide gaps. Their differences between two substrates under one metal beat predicting none, though for electrons only narrowly without the gaps of over 5 eV, but those between two metals on one substrate didn't: they were 0.44 eV off against 0.38, though 70% of those measured at 0.2 eV or more had the right sign. The works were compared with those of 62 pairs, mostly from liquid drops on ceramics or glass and then raised by 28% (the median by which the solid metals' calculated surface energies exceed their liquids' measured surface tensions), and were 0.76 J/m² too high on average, most of all on nitrides, SiC and diamond, and their differences were worse than predicting none (1.04 against 0.54 J/m²). The dipole is unchecked. Where two metals' barriers were calculated to differ by 0.65 eV or more, the measured difference was typically a third of that, so a ranking of metals is the calculation's, and may not hold in real contacts. The 25 electron barriers that were calculated at 0.6 eV or less, with 1.5 eV or more for holes, were 0.5 eV too low on average. About a fifth of the library was added after this comparison: most of its magnets, ordered alloys and semimetals, every crystal of over 24 atoms, and those with Pr, Nd or a noble gas. Eleven electron barriers with those metals, seven of them Cr's, were then 0.77 eV off, or 0.43 without Cr on BN, which was 2.2 eV too low. Three more were stopped unfinished.", "properties": {"electron barrier": {"bar": "missed, with an error in a change of substrate of 0.63 eV, against a bar of 0.40 and 1.31 for predicting no change", "least_change_taken_as_resolved": "0.65 eV"}, "hole barrier": {"bar": "missed, with an error in a change of substrate of 0.80 eV, against a bar of 0.40 and 1.71 for predicting no change", "least_change_taken_as_resolved": "0.8 eV"}}, "failed": {"a barrier's change between two metals on one substrate": "an error of 0.44 eV, against a bar of 0.40 and 0.38 for predicting no change", "work of separation": "an error in a change of 1.04 J/m², against a bar of 0.45 and 0.54 for predicting no change"}}, "known_limit": "Against measurements of liquid metals on crystals with a gap, this method's works of separation did worse than predicting no change. They are those of ideal, clean faces, and can be many times the measured ones, above all on diamond, SiC and nitrides. Our DFT code often warns that a k-mesh, which is shifted off Γ, lacks the crystal's symmetry. For 107 bulk crystals with that warning, the HSE06 gaps were within 0.1 eV of VASP's. Its effect on the slabs is untested.", "warnings": ["Nothing tests how far the two crystals would react in time, or whether this interface could be grown. Other faces, endings or oxygen contents can give very different values."], "caution": "Some of these results are doubtful; see the notes after them.", "substrate": {"formula": "CuGaS2", "space_group": "I-42d", "lattice_lengths_A": [5.306, 5.306, 10.462], "face": "(110)", "cells_in_the_ending": 1, "outer_planes_before_relaxing": "CuGaS₂, CuGaS₂ at 1.9 Å", "on_the_relaxed_bare_face": "each element's outermost atom lies at a depth of 0.0 Å for S, 0.8 Å for Cu and 0.8 Å for Ga", "hse06_gap_eV": 2.18, "r2scan_rvv10_gap_without_spin_orbit_coupling_eV": 1.28, "spin_orbit_coupling_included": true, "bare_ionisation_energy_eV": 6.04, "bare_electron_affinity_eV": 3.85}, "film": {"formula": "WSi2", "space_group": "I4/mmm", "lattice_lengths_A": [3.204, 3.204, 7.795], "face": "(101)", "cells_in_the_ending": 1, "outer_planes_before_relaxing": "Si, W at 1.0 Å, Si at 2.0 Å, Si at 3.0 Å", "on_the_relaxed_bare_face": "each element's outermost atom lies at a depth of 0.0 Å for Si and 1.0 Å for W", "note": "The lattice lengths are the unstrained crystal's, and the bare levels the strained film's.", "bare_work_function_eV": 5.22}, "fit": "6 cells of WSi₂(101) on 2 of CuGaS₂(110), with [1-3-1] along [1-11], in 78.5 Å² and 168 atoms; the film is strained by +1.8% and −4.8% in the plane and +0.9% along its normal", "values": {"electron_barrier_eV": 0.82, "hole_barrier_eV": 1.37, "work_of_separation_J_per_m2": 1.4, "shortest_distance_across_A": 2.14, "interface_dipole_eV": 0.55}, "standard_errors": {}, "definitions": {"electron_barrier_eV": "The substrate's conduction edge less the Fermi level.", "hole_barrier_eV": "The Fermi level less the substrate's valence edge.", "work_of_separation_J_per_m2": "The energy to part the interface into two relaxed slabs, with the film still strained.", "shortest_distance_across_A": "The shortest distance between an atom of the substrate and one of the film.", "interface_dipole_eV": "How far joining raises the film's levels against the substrate's, from where a common vacuum level puts them."}, "search": ["the learned potential PET-MAD, with D3's dispersion, relaxed 32 placings, and has a work of separation of 1.59 J/m² for this one", "CuGaS₂ ends, before relaxing and in one cell of its face, in CuGaS₂, CuGaS₂ at 1.9 Å", "WSi₂ ends, before relaxing and in one cell of its face, in Si, W at 1.0 Å, Si at 2.0 Å, Si at 3.0 Å"], "other_endings": [], "bonding": "shortest distance across 2.14 Å (Si–S, the film's atom first); contacts within 1.17 times their covalent radii and 0.7 Å of both atoms' shortest: Si–S 5.1 per nm² at 2.14–2.38 Å, Si–Cu 3.8 per nm² at 2.25–2.66 Å, W–Ga 2.5 per nm² at 2.47–2.69 Å, W–Cu 2.5 per nm² at 2.56–2.92 Å, W–S 2.5 per nm² at 2.58–2.61 Å, Si–Ga 1.3 per nm² at 2.72 Å", "structure": {"cell_A": [[6.437, 0.0, 0.0], [2.308, 12.194, 0.0], [0.0, 0.0, 48.0]], "symbols": "S Cu Ga S S Cu Ga S S Cu Ga S S Cu Ga S S Cu Ga S S Cu Ga S S Cu Ga S S Cu Ga S S Cu Ga S S Cu Ga S S Cu Ga S S Cu Ga S S Cu Ga S S Cu Ga S S Cu Ga S S Cu Ga S S Cu Ga S S Cu Ga S S Cu Ga S S Cu Ga S S Cu Ga S S Cu Ga S S Cu Ga S S Cu Ga S Si W Si Si W Si Si W Si Si W Si Si W Si Si W Si Si W Si Si W Si Si W Si Si W Si Si W Si Si W Si Si W Si Si W Si Si W Si Si W Si Si W Si Si W Si Si W Si Si W Si Si W Si Si W Si Si W Si Si W Si", "substrate_atoms": 96, "positions_from_the_learned_potential_A": [[5.39, 5.41, 7.61], [5.07, 3.24, 8.14], [2.93, 0.37, 8.13], [3.25, 2.34, 7.29], [6.53, 2.28, 9.52], [2.35, 2.87, 9.31], [8.68, 12.19, 9.48], [2.2, 5.25, 9.49], [3.26, 2.29, 11.35], [5.52, 12.19, 11.35], [5.42, 3.06, 11.36], [5.42, 5.35, 11.37], [2.22, 5.34, 13.24], [0.0, 0.0, 13.24], [2.19, 3.05, 13.24], [6.47, 2.29, 13.24], [5.43, 5.33, 15.11], [5.4, 3.05, 15.11], [3.22, 0.0, 15.11], [3.25, 2.29, 15.12], [6.47, 2.29, 16.99], [2.19, 3.05, 16.99], [0.0, 0.0, 16.99], [2.22, 5.33, 16.99], [3.25, 2.29, 18.86], [3.22, 0.0, 18.87], [5.4, 3.05, 18.87], [5.44, 5.34, 18.87], [2.22, 5.34, 20.74], [0.0, 0.0, 20.74], [2.19, 3.05, 20.74], [6.47, 2.29, 20.74], [5.43, 5.33, 22.62], [5.4, 3.05, 22.62], [3.22, 0.0, 22.62], [3.25, 2.29, 22.62], [6.53, 2.26, 24.4], [2.26, 2.98, 24.55], [2.33, 12.18, 24.5], [2.25, 5.27, 24.42], [3.29, 2.17, 26.42], [5.58, 12.07, 26.54], [5.35, 3.05, 26.16], [5.54, 5.32, 26.25], [2.61, 5.43, 27.75], [6.31, 0.26, 28.3], [2.43, 3.15, 28.38], [6.57, 2.48, 27.97], [3.32, 11.5, 7.61], [3.0, 9.33, 8.14], [7.3, 6.47, 8.13], [7.62, 8.43, 7.29], [4.46, 8.38, 9.52], [6.73, 8.97, 9.31], [4.31, 6.09, 9.48], [6.57, 11.35, 9.49], [7.64, 8.38, 11.35], [7.58, 6.09, 11.35], [3.36, 9.16, 11.36], [3.36, 11.44, 11.37], [6.59, 11.43, 13.24], [4.37, 6.1, 13.24], [6.56, 9.15, 13.24], [4.4, 8.38, 13.24], [3.37, 11.43, 15.11], [3.34, 9.15, 15.11], [1.15, 6.1, 15.11], [7.62, 8.39, 15.12], [4.4, 8.39, 16.99], [6.56, 9.15, 16.99], [4.37, 6.1, 16.99], [6.59, 11.43, 16.99], [7.62, 8.38, 18.86], [1.15, 6.1, 18.87], [3.34, 9.15, 18.87], [3.37, 11.43, 18.87], [6.59, 11.43, 20.74], [4.37, 6.1, 20.74], [6.56, 9.15, 20.74], [4.4, 8.38, 20.74], [3.37, 11.43, 22.62], [3.34, 9.15, 22.62], [1.15, 6.1, 22.62], [7.62, 8.39, 22.62], [4.32, 8.43, 24.59], [6.43, 9.19, 24.36], [4.35, 6.15, 24.47], [6.59, 11.45, 24.55], [7.48, 8.48, 26.33], [7.61, 6.2, 26.22], [3.18, 9.21, 26.44], [3.35, 11.5, 26.46], [6.69, 11.18, 28.51], [4.96, 5.48, 28.44], [7.34, 7.53, 28.41], [4.15, 8.96, 28.53], [6.54, 10.73, 40.71], [8.09, 8.99, 39.76], [5.71, 9.27, 38.84], [5.85, 11.58, 37.85], [7.37, 9.83, 36.81], [4.99, 10.13, 35.84], [6.49, 8.38, 34.85], [6.64, 10.7, 33.84], [1.73, 8.96, 32.82], [5.78, 9.24, 31.81], [3.41, 9.53, 30.88], [7.54, 9.82, 29.99], [4.01, 8.7, 40.71], [5.56, 6.96, 39.76], [3.18, 7.24, 38.84], [3.32, 9.55, 37.85], [4.84, 7.8, 36.81], [2.46, 8.09, 35.84], [3.96, 6.35, 34.85], [4.11, 8.67, 33.84], [5.63, 6.93, 32.84], [3.24, 7.21, 31.85], [7.3, 7.5, 30.88], [4.97, 7.57, 29.94], [5.38, 4.64, 40.71], [6.93, 2.89, 39.76], [4.56, 3.17, 38.84], [4.69, 5.48, 37.85], [6.22, 3.74, 36.81], [3.83, 4.03, 35.84], [5.34, 2.28, 34.86], [5.48, 4.6, 33.89], [0.55, 2.86, 32.87], [4.6, 3.13, 31.91], [2.19, 3.42, 30.99], [6.32, 3.75, 29.92], [1.48, 6.67, 40.71], [3.03, 4.93, 39.76], [7.09, 5.21, 38.84], [7.22, 7.52, 37.85], [2.31, 5.77, 36.81], [6.36, 6.06, 35.84], [1.43, 4.31, 34.86], [1.57, 6.64, 33.86], [3.08, 4.89, 32.87], [7.14, 5.18, 31.89], [4.74, 5.43, 30.99], [2.42, 5.67, 29.96], [2.85, 2.6, 40.71], [4.4, 0.86, 39.76], [2.02, 1.14, 38.84], [2.16, 3.45, 37.85], [3.69, 1.71, 36.81], [1.3, 2.0, 35.84], [2.81, 0.24, 34.86], [2.95, 2.57, 33.89], [4.48, 0.83, 32.85], [2.08, 1.1, 31.89], [6.12, 1.41, 30.94], [3.77, 1.7, 30.08], [0.32, 0.57, 40.71], [4.18, 11.02, 39.76], [8.24, 11.3, 38.84], [6.07, 1.42, 37.85], [3.47, 11.87, 36.81], [7.52, 12.16, 35.84], [2.58, 10.4, 34.85], [0.42, 0.53, 33.86], [4.26, 10.99, 32.83], [8.32, 11.28, 31.86], [5.92, 11.59, 30.91], [3.59, 11.85, 30.01]], "relaxed_positions_A": [[5.39, 5.41, 7.61], [5.07, 3.24, 8.14], [2.93, 0.37, 8.13], [3.25, 2.34, 7.29], [6.53, 2.28, 9.52], [2.35, 2.87, 9.31], [8.68, 12.19, 9.48], [2.2, 5.25, 9.49], [3.26, 2.29, 11.35], [5.52, 12.19, 11.35], [5.42, 3.06, 11.36], [5.42, 5.35, 11.37], [2.22, 5.34, 13.24], [0.0, 0.0, 13.24], [2.19, 3.05, 13.24], [6.47, 2.29, 13.24], [5.43, 5.33, 15.11], [5.4, 3.05, 15.11], [3.22, 0.0, 15.11], [3.25, 2.29, 15.12], [6.47, 2.29, 16.99], [2.19, 3.05, 16.99], [0.0, 0.0, 16.99], [2.22, 5.33, 16.99], [3.25, 2.29, 18.86], [3.22, 0.0, 18.87], [5.4, 3.05, 18.87], [5.44, 5.34, 18.87], [2.22, 5.34, 20.74], [0.0, 0.0, 20.74], [2.19, 3.05, 20.74], [6.47, 2.29, 20.74], [5.43, 5.33, 22.62], [5.4, 3.05, 22.62], [3.22, 0.0, 22.62], [3.25, 2.29, 22.62], [6.54, 2.26, 24.37], [2.27, 2.98, 24.58], [2.33, 12.18, 24.52], [2.26, 5.28, 24.42], [3.34, 2.16, 26.42], [5.59, 12.04, 26.52], [5.38, 3.1, 26.11], [5.53, 5.38, 26.26], [2.6, 5.39, 27.78], [6.41, 0.32, 28.34], [2.41, 3.15, 28.36], [6.62, 2.52, 27.88], [3.32, 11.5, 7.61], [3.0, 9.33, 8.14], [7.3, 6.47, 8.13], [7.62, 8.43, 7.29], [4.46, 8.38, 9.52], [6.73, 8.97, 9.31], [4.31, 6.09, 9.48], [6.57, 11.35, 9.49], [7.64, 8.38, 11.35], [7.58, 6.09, 11.35], [3.36, 9.16, 11.36], [3.36, 11.44, 11.37], [6.59, 11.43, 13.24], [4.37, 6.1, 13.24], [6.56, 9.15, 13.24], [4.4, 8.38, 13.24], [3.37, 11.43, 15.11], [3.34, 9.15, 15.11], [1.15, 6.1, 15.11], [7.62, 8.39, 15.12], [4.4, 8.39, 16.99], [6.56, 9.15, 16.99], [4.37, 6.1, 16.99], [6.59, 11.43, 16.99], [7.62, 8.38, 18.86], [1.15, 6.1, 18.87], [3.34, 9.15, 18.87], [3.37, 11.43, 18.87], [6.59, 11.43, 20.74], [4.37, 6.1, 20.74], [6.56, 9.15, 20.74], [4.4, 8.38, 20.74], [3.37, 11.43, 22.62], [3.34, 9.15, 22.62], [1.15, 6.1, 22.62], [7.62, 8.39, 22.62], [4.32, 8.45, 24.58], [6.45, 9.18, 24.4], [4.36, 6.17, 24.47], [6.59, 11.44, 24.53], [7.49, 8.46, 26.34], [7.65, 6.19, 26.23], [3.2, 9.19, 26.46], [3.35, 11.49, 26.46], [6.72, 11.18, 28.52], [5.03, 5.41, 28.5], [7.32, 7.56, 28.45], [4.17, 8.94, 28.55], [6.52, 10.74, 40.79], [8.07, 8.99, 39.83], [5.69, 9.28, 38.91], [5.83, 11.59, 37.93], [7.36, 9.84, 36.88], [4.97, 10.13, 35.91], [6.47, 8.38, 34.91], [6.62, 10.7, 33.91], [1.72, 8.96, 32.87], [5.77, 9.25, 31.86], [3.39, 9.51, 30.95], [7.54, 9.84, 30.02], [3.99, 8.71, 40.79], [5.54, 6.96, 39.83], [3.16, 7.24, 38.91], [3.3, 9.55, 37.93], [4.83, 7.81, 36.88], [2.44, 8.1, 35.91], [3.94, 6.36, 34.91], [4.09, 8.68, 33.91], [5.62, 6.93, 32.89], [3.23, 7.2, 31.91], [7.3, 7.49, 30.92], [4.94, 7.59, 30.02], [5.37, 4.64, 40.79], [6.92, 2.9, 39.83], [4.54, 3.18, 38.91], [4.68, 5.49, 37.93], [6.21, 3.74, 36.88], [3.82, 4.03, 35.91], [5.32, 2.28, 34.93], [5.47, 4.61, 33.96], [0.54, 2.87, 32.92], [4.6, 3.15, 31.98], [2.2, 3.41, 31.02], [6.27, 3.65, 29.94], [1.46, 6.67, 40.79], [3.01, 4.93, 39.83], [7.07, 5.21, 38.91], [7.21, 7.52, 37.93], [2.3, 5.77, 36.88], [6.35, 6.07, 35.91], [1.41, 4.32, 34.92], [1.56, 6.65, 33.92], [3.08, 4.9, 32.92], [7.12, 5.17, 31.93], [4.75, 5.41, 31.04], [2.44, 5.65, 29.99], [2.84, 2.61, 40.79], [4.39, 0.87, 39.83], [2.01, 1.15, 38.91], [2.15, 3.46, 37.93], [3.67, 1.71, 36.88], [1.29, 2.0, 35.91], [2.79, 0.25, 34.92], [2.93, 2.57, 33.95], [4.45, 0.83, 32.91], [2.04, 1.1, 31.94], [6.13, 1.39, 31.04], [3.8, 1.69, 30.19], [0.31, 0.58, 40.79], [4.17, 11.03, 39.83], [8.22, 11.31, 38.91], [6.06, 1.42, 37.93], [3.45, 11.87, 36.88], [7.5, 12.16, 35.91], [2.57, 10.41, 34.91], [0.4, 0.54, 33.94], [4.24, 10.99, 32.88], [8.31, 11.28, 31.91], [5.91, 11.58, 30.98], [3.58, 11.85, 30.06]], "largest_force_eV_per_A": 0.046}, "notes_on_the_results": {"warnings": ["The joined cell has rearranged, moving an atom of Ga in CuGaS₂ by 1.8 Å, and another search could end elsewhere.", "The crystals have begun to react or mix, and the values include that. These atoms have lost at least half of their shortest bonds to their own crystal, and are bonded to the other: 1 S of CuGaS₂ (from Ga to Si)."]}, "run_times": ["structure search with the learned potential PET-MAD and D3 (168 atoms): 278 s on 16 vCPUs (AMD EPYC).", "r²SCAN+rVV10 potentials and edges of a bulk crystal in our DFT code (8 atoms): 7 s on 16 vCPUs (AMD EPYC).", "HSE06 band edges of a bulk crystal in our DFT code (8 atoms): 11 s on 16 vCPUs (AMD EPYC).", "r²SCAN+rVV10 relaxation of a slab in our DFT code, 3 runs (72 to 168 atoms): 111 to 1,099 s each on 16 vCPUs (AMD EPYC, Intel Xeon).", "r²SCAN+rVV10 single point of a slab in our DFT code (168 atoms): 471 s on 60 vCPUs (AMD EPYC).", "r²SCAN+rVV10 single point of a slab in our DFT code, 2 runs (72 to 96 atoms): 66 to 150 s each on 16 vCPUs (AMD EPYC)."]}